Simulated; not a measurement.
{"material": "P6₃/mmc C(0001) on P4₂/m La₂Pd₂O₅(100)", "family": "metals on semiconductors and insulators", "design": {"substrate": "La2Pd2O5", "film": "C P6_3/mmc", "fit": 1}, "method": "One abrupt interface between two stoichiometric slabs in vacuum, at 0 K, with the film strained to the substrate. Indices are on the axes of each space group's standard setting. Each crystal was relaxed beforehand in r²SCAN+rVV10 in VASP. The learned potential PET-MAD ranked its faces and endings, and with D3 chose the arrangement, and but for magnetic metals and some other magnets set the film's thinning and inner displacements and each slab's far face, which DFT holds as they are. r²SCAN+rVV10 in our DFT code (PAW, 480 eV, dipole correction) relaxed up to 6 Å on each side of the interface, and the same atoms of each slab alone, for up to three pairs of endings. The values are those of the pair with the highest work of separation less the cost of its two cuts, which is the potential's less what the bare slabs gain in DFT. Band edges are those of the unstrained bulk crystals in HSE06, plus any spin–orbit shift from r²SCAN in VASP, lined up by the atoms' potentials in each slab's middle, and followed to the interface along any field there.", "check_against_measurements": {"summary": "The barriers were compared with published measurements on 249 pairs, whatever face was measured and with a pair's two barriers related by its measured gap, and were 0.45 eV off for electrons and 0.53 for holes (root mean square), with the largest misses on wide gaps. Their differences between two substrates under one metal beat predicting none, though for electrons only narrowly without the gaps of over 5 eV, but those between two metals on one substrate didn't: they were 0.44 eV off against 0.38, though 70% of those measured at 0.2 eV or more had the right sign. The works were compared with those of 62 pairs, mostly from liquid drops on ceramics or glass and then raised by 28% (the median by which the solid metals' calculated surface energies exceed their liquids' measured surface tensions), and were 0.76 J/m² too high on average, most of all on nitrides, SiC and diamond, and their differences were worse than predicting none (1.04 against 0.54 J/m²). The dipole is unchecked. Where two metals' barriers were calculated to differ by 0.65 eV or more, the measured difference was typically a third of that, so a ranking of metals is the calculation's, and may not hold in real contacts. The 25 electron barriers that were calculated at 0.6 eV or less, with 1.5 eV or more for holes, were 0.5 eV too low on average. About a fifth of the library was added after this comparison: most of its magnets, ordered alloys and semimetals, every crystal of over 24 atoms, and those with Pr, Nd or a noble gas. Eleven electron barriers with those metals, seven of them Cr's, were then 0.77 eV off, or 0.43 without Cr on BN, which was 2.2 eV too low. Three more were stopped unfinished.", "properties": {"electron barrier": {"bar": "missed, with an error in a change of substrate of 0.63 eV, against a bar of 0.40 and 1.31 for predicting no change", "least_change_taken_as_resolved": "0.65 eV"}, "hole barrier": {"bar": "missed, with an error in a change of substrate of 0.80 eV, against a bar of 0.40 and 1.71 for predicting no change", "least_change_taken_as_resolved": "0.8 eV"}}, "failed": {"a barrier's change between two metals on one substrate": "an error of 0.44 eV, against a bar of 0.40 and 0.38 for predicting no change", "work of separation": "an error in a change of 1.04 J/m², against a bar of 0.45 and 0.54 for predicting no change"}}, "known_limit": "Against measurements of liquid metals on crystals with a gap, this method's works of separation did worse than predicting no change. They are those of ideal, clean faces, and can be many times the measured ones, above all on diamond, SiC and nitrides.", "warnings": ["Nothing tests how far the two crystals would react in time, or whether this interface could be grown. Other faces, endings or oxygen contents can give very different values."], "caution": "Some of these results are doubtful; see the notes after them.", "substrate": {"formula": "La2Pd2O5", "space_group": "P4_2/m", "lattice_lengths_A": [6.678, 6.678, 5.611], "face": "(100)", "cells_in_the_ending": 1, "outer_planes_before_relaxing": "O, La at 0.7 Å, O₂ at 1.3 Å, La at 1.8 Å (the cut goes through a plane of O₂, and leaves it partly filled, with O)", "on_the_relaxed_bare_face": "each element's outermost atom lies at a depth of 0.0 Å for O, 0.7 Å for La and 2.0 Å for Pd", "hse06_gap_eV": 2.86, "r2scan_rvv10_gap_without_spin_orbit_coupling_eV": 1.48, "spin_orbit_coupling_included": true, "bare_ionisation_energy_eV": 5.47, "bare_electron_affinity_eV": 2.61}, "film": {"formula": "C", "space_group": "P6_3/mmc", "lattice_lengths_A": [2.456, 2.456, 6.64], "face": "(0001)", "cells_in_the_ending": 1, "outer_planes_before_relaxing": "C₂, C₂ at 3.3 Å", "note": "The lattice lengths are the unstrained crystal's, and the bare levels the strained film's.", "bare_work_function_eV": 4.38}, "fit": "14 cells of C(0001) on 2 of La₂Pd₂O₅(100), with [5-4-10] along [010], in 74.9 Å² and 256 atoms; the film is strained by +2.8% and −0.3% in the plane and +0.3% along its normal", "values": {"electron_barrier_eV": 1.93, "hole_barrier_eV": 0.93, "work_of_separation_J_per_m2": 0.36, "shortest_distance_across_A": 2.74, "interface_dipole_eV": -0.16}, "standard_errors": {"electron_barrier_eV": 0.11, "hole_barrier_eV": 0.11, "interface_dipole_eV": 0.11}, "definitions": {"electron_barrier_eV": "The substrate's conduction edge less the Fermi level.", "hole_barrier_eV": "The Fermi level less the substrate's valence edge.", "work_of_separation_J_per_m2": "The energy to part the interface into two relaxed slabs, with the film still strained.", "shortest_distance_across_A": "The shortest distance between an atom of the substrate and one of the film.", "interface_dipole_eV": "How far joining raises the film's levels against the substrate's, from where a common vacuum level puts them.", "standard_errors": "Rough allowances for tied endings, a field in a slab, charge in r²SCAN's bands or a semimetal's gap on the k-mesh. They aren't statistical, and leave out the method's own error."}, "search": ["the learned potential PET-MAD, with D3's dispersion, relaxed 32 placings, and has a work of separation of 0.26 J/m² for this one", "La₂Pd₂O₅ ends, before relaxing and in one cell of its face, in O, La at 0.7 Å, O₂ at 1.3 Å, La at 1.8 Å (the cut goes through a plane of O₂, and leaves it partly filled, with O)", "C ends, before relaxing and in one cell of its face, in C₂, C₂ at 3.3 Å"], "other_endings": [], "bonding": "shortest distance across 2.74 Å (C–O, the film's atom first); contacts within 1.17 times their covalent radii and 0.7 Å of both atoms' shortest: C–La 1.3 per nm² at 3.30 Å", "structure": {"cell_A": [[0.0, 6.678, 0.0], [-11.222, 0.0, 0.0], [0.0, 0.0, 53.76]], "symbols": "O La O O La Pd O O Pd Pd O O Pd La O O La O O La O O La Pd Pd O O Pd O O Pd La O O La O O La O O La Pd Pd O O Pd O O Pd La O O La O O La O O La Pd Pd O O Pd O O Pd La O O La O O La O O La Pd O O Pd Pd O O Pd La O O La O O La O O La Pd Pd O O Pd O O Pd La O O La O O La O O La Pd Pd O O Pd O O Pd La O O La O O La O O La Pd Pd O O Pd O O Pd La O O La O C C C C C C C C C C C C C C C C C C C C C C C C C C C C C C C C C C C C C C C C C C C C C C C C C C C C C C C C C C C C C C C C C C C C C C C C C C C C C C C C C C C C C C C C C C C C C C C C C C C C C C C C C C C C C C C C", "substrate_atoms": 144, "positions_from_the_learned_potential_A": [[-1.53, 0.41, 7.12], [-5.77, 1.92, 7.82], [-1.37, 3.91, 8.39], [-4.19, 3.99, 8.34], [-2.63, 5.96, 8.65], [-2.85, 2.7, 9.11], [-4.23, 1.31, 9.64], [-1.47, 1.35, 9.76], [-5.56, 4.63, 9.68], [-5.61, 2.06, 10.99], [-1.43, 5.35, 10.91], [-4.14, 5.35, 10.95], [-2.79, 4.0, 11.6], [-2.81, 0.71, 11.89], [-4.23, 2.72, 12.32], [-1.35, 2.72, 12.34], [-5.61, 4.92, 12.94], [-1.4, 0.0, 13.65], [-4.21, 0.0, 13.65], [-5.61, 1.76, 14.37], [-1.36, 3.97, 14.99], [-4.25, 3.97, 14.99], [-2.81, 5.96, 15.41], [-2.81, 2.7, 15.72], [-5.61, 4.61, 16.36], [-4.17, 1.34, 16.36], [-1.45, 1.34, 16.36], [-5.61, 2.06, 17.63], [-1.45, 5.34, 17.63], [-4.17, 5.34, 17.63], [-2.81, 3.97, 18.27], [-2.81, 0.71, 18.57], [-4.25, 2.7, 18.99], [-1.36, 2.7, 18.99], [-5.61, 4.92, 19.62], [-1.4, 0.0, 20.33], [-4.21, 0.0, 20.33], [-5.61, 1.76, 21.05], [-1.36, 3.97, 21.67], [-4.25, 3.97, 21.67], [-2.81, 5.96, 22.09], [-2.81, 2.7, 22.4], [-5.61, 4.61, 23.04], [-4.17, 1.34, 23.04], [-1.45, 1.34, 23.04], [-5.61, 2.06, 24.31], [-1.45, 5.34, 24.31], [-4.17, 5.34, 24.31], [-2.81, 3.97, 24.95], [-2.81, 0.71, 25.25], [-4.25, 2.7, 25.67], [-1.36, 2.7, 25.67], [-5.61, 4.92, 26.3], [-1.4, 0.0, 27.01], [-4.21, 0.0, 27.01], [-5.61, 1.76, 27.72], [-1.39, 3.96, 28.35], [-4.27, 3.96, 28.33], [-2.8, 5.97, 28.78], [-2.83, 2.69, 29.06], [-5.61, 4.63, 29.68], [-4.19, 1.33, 29.75], [-1.47, 1.33, 29.71], [-5.66, 2.07, 30.98], [-1.37, 5.36, 31.04], [-4.14, 5.32, 30.89], [-2.76, 3.97, 31.55], [-2.99, 0.72, 32.01], [-4.24, 2.77, 32.26], [-1.42, 2.69, 32.31], [-5.46, 4.72, 32.89], [-4.19, 6.36, 33.46], [-7.14, 0.41, 7.12], [-0.16, 1.92, 7.82], [-6.98, 3.91, 8.39], [-9.8, 3.99, 8.34], [-8.24, 5.96, 8.65], [-8.46, 2.7, 9.11], [-9.84, 1.31, 9.64], [-7.08, 1.35, 9.76], [-11.17, 4.63, 9.68], [-0.0, 2.06, 10.99], [-7.04, 5.35, 10.91], [-9.75, 5.35, 10.95], [-8.4, 4.0, 11.6], [-8.42, 0.71, 11.89], [-9.84, 2.72, 12.32], [-6.96, 2.72, 12.34], [0.0, 4.92, 12.94], [-7.01, 0.0, 13.65], [-9.82, 0.0, 13.65], [0.0, 1.76, 14.37], [-6.97, 3.97, 14.99], [-9.86, 3.97, 14.99], [-8.42, 5.96, 15.41], [-8.42, 2.7, 15.72], [0.0, 4.61, 16.36], [-9.78, 1.34, 16.36], [-7.06, 1.34, 16.36], [0.0, 2.06, 17.63], [-7.06, 5.34, 17.63], [-9.78, 5.34, 17.63], [-8.42, 3.97, 18.27], [-8.42, 0.71, 18.57], [-9.86, 2.7, 18.99], [-6.97, 2.7, 18.99], [0.0, 4.92, 19.62], [-7.01, 0.0, 20.33], [-9.82, 0.0, 20.33], [0.0, 1.76, 21.05], [-6.97, 3.97, 21.67], [-9.86, 3.97, 21.67], [-8.42, 5.96, 22.09], [-8.42, 2.7, 22.4], [0.0, 4.61, 23.04], [-9.78, 1.34, 23.04], [-7.06, 1.34, 23.04], [0.0, 2.06, 24.31], [-7.06, 5.34, 24.31], [-9.78, 5.34, 24.31], [-8.42, 3.97, 24.95], [-8.42, 0.71, 25.25], [-9.86, 2.7, 25.67], [-6.97, 2.7, 25.67], [0.0, 4.92, 26.3], [-7.01, 0.0, 27.01], [-9.82, 0.0, 27.01], [0.0, 1.76, 27.72], [-7.0, 3.96, 28.34], [-9.88, 3.96, 28.33], [-8.41, 5.97, 28.78], [-8.44, 2.69, 29.06], [-0.0, 4.63, 29.68], [-9.8, 1.33, 29.74], [-7.08, 1.34, 29.7], [-0.05, 2.07, 30.98], [-6.98, 5.36, 31.04], [-9.75, 5.32, 30.89], [-8.38, 3.98, 31.55], [-8.6, 0.72, 32.0], [-9.85, 2.77, 32.26], [-7.03, 2.69, 32.31], [-11.07, 4.73, 32.89], [-9.79, 6.37, 33.46], [-1.44, 3.4, 46.64], [-1.18, 1.98, 46.64], [-1.43, 3.36, 43.13], [-0.09, 2.88, 43.12], [-1.42, 3.45, 39.63], [-1.16, 2.02, 39.63], [-1.37, 3.46, 36.19], [-0.03, 2.98, 36.19], [-11.06, 1.5, 46.64], [-10.8, 0.07, 46.64], [-11.05, 1.46, 43.13], [-9.71, 0.98, 43.12], [-11.04, 1.54, 39.63], [-10.78, 0.12, 39.64], [-10.99, 1.55, 36.2], [-9.66, 1.07, 36.21], [-0.64, 5.79, 46.64], [-0.38, 4.36, 46.64], [-0.63, 5.75, 43.13], [-10.51, 5.27, 43.12], [-0.62, 5.84, 39.63], [-0.36, 4.41, 39.63], [-0.57, 5.85, 36.2], [-10.45, 5.37, 36.22], [-8.66, 1.97, 46.64], [-8.39, 0.55, 46.64], [-8.64, 1.93, 43.13], [-7.31, 1.45, 43.12], [-8.64, 2.02, 39.63], [-8.37, 0.59, 39.64], [-8.59, 2.03, 36.19], [-7.25, 1.55, 36.19], [-9.46, 6.27, 46.64], [-9.19, 4.84, 46.64], [-9.45, 6.23, 43.13], [-8.11, 5.75, 43.12], [-9.44, 6.31, 39.64], [-9.17, 4.88, 39.64], [-9.39, 6.33, 36.23], [-8.05, 5.85, 36.21], [-10.26, 3.88, 46.64], [-9.99, 2.45, 46.64], [-10.25, 3.84, 43.13], [-8.91, 3.36, 43.12], [-10.24, 3.93, 39.64], [-9.98, 2.5, 39.63], [-10.19, 3.94, 36.2], [-8.85, 3.46, 36.18], [-6.25, 2.45, 46.64], [-5.99, 1.02, 46.64], [-6.24, 2.41, 43.13], [-4.9, 1.93, 43.12], [-6.23, 2.49, 39.64], [-5.97, 1.06, 39.64], [-6.19, 2.5, 36.19], [-4.85, 2.02, 36.2], [-7.05, 0.07, 46.64], [-6.79, 5.32, 46.64], [-7.04, 0.03, 43.13], [-5.7, 6.22, 43.12], [-7.04, 0.1, 39.64], [-6.77, 5.36, 39.63], [-6.98, 0.13, 36.2], [-5.65, 6.33, 36.21], [-7.85, 4.36, 46.64], [-7.59, 2.93, 46.64], [-7.84, 4.32, 43.13], [-6.5, 3.84, 43.12], [-7.84, 4.4, 39.64], [-7.57, 2.98, 39.64], [-7.79, 4.42, 36.18], [-6.45, 3.93, 36.18], [-3.85, 2.93, 46.64], [-3.58, 1.5, 46.64], [-3.84, 2.89, 43.13], [-2.5, 2.41, 43.12], [-3.83, 2.97, 39.63], [-3.57, 1.54, 39.63], [-3.78, 2.98, 36.19], [-2.44, 2.51, 36.2], [-4.65, 0.54, 46.64], [-4.38, 5.79, 46.64], [-4.64, 0.5, 43.13], [-3.3, 0.02, 43.12], [-4.63, 0.58, 39.63], [-4.36, 5.83, 39.63], [-4.58, 0.6, 36.22], [-3.24, 0.12, 36.22], [-5.45, 4.84, 46.64], [-5.18, 3.41, 46.64], [-5.44, 4.8, 43.13], [-4.1, 4.32, 43.12], [-5.43, 4.87, 39.63], [-5.17, 3.45, 39.63], [-5.38, 4.9, 36.2], [-4.04, 4.41, 36.2], [-2.24, 1.02, 46.64], [-1.98, 6.27, 46.64], [-2.23, 0.98, 43.13], [-0.89, 0.5, 43.12], [-2.23, 1.06, 39.63], [-1.96, 6.31, 39.64], [-2.18, 1.08, 36.2], [-0.84, 0.6, 36.2], [-3.04, 5.31, 46.64], [-2.78, 3.88, 46.64], [-3.03, 5.27, 43.13], [-1.7, 4.79, 43.12], [-3.03, 5.35, 39.63], [-2.76, 3.92, 39.63], [-2.98, 5.37, 36.21], [-1.64, 4.89, 36.19]], "relaxed_positions_A": [[-1.53, 0.41, 7.12], [-5.77, 1.92, 7.82], [-1.37, 3.91, 8.39], [-4.19, 3.99, 8.34], [-2.63, 5.96, 8.65], [-2.85, 2.7, 9.11], [-4.23, 1.31, 9.64], [-1.47, 1.35, 9.76], [-5.56, 4.63, 9.68], [-5.61, 2.06, 10.99], [-1.43, 5.35, 10.91], [-4.14, 5.35, 10.95], [-2.79, 4.0, 11.6], [-2.81, 0.71, 11.89], [-4.23, 2.72, 12.32], [-1.35, 2.72, 12.34], [-5.61, 4.92, 12.94], [-1.4, 0.0, 13.65], [-4.21, 0.0, 13.65], [-5.61, 1.76, 14.37], [-1.36, 3.97, 14.99], [-4.25, 3.97, 14.99], [-2.81, 5.96, 15.41], [-2.81, 2.7, 15.72], [-5.61, 4.61, 16.36], [-4.17, 1.34, 16.36], [-1.45, 1.34, 16.36], [-5.61, 2.06, 17.63], [-1.45, 5.34, 17.63], [-4.17, 5.34, 17.63], [-2.81, 3.97, 18.27], [-2.81, 0.71, 18.57], [-4.25, 2.7, 18.99], [-1.36, 2.7, 18.99], [-5.61, 4.92, 19.62], [-1.4, 0.0, 20.33], [-4.21, 0.0, 20.33], [-5.61, 1.76, 21.05], [-1.36, 3.97, 21.67], [-4.25, 3.97, 21.67], [-2.81, 5.96, 22.09], [-2.81, 2.7, 22.4], [-5.61, 4.61, 23.04], [-4.17, 1.34, 23.04], [-1.45, 1.34, 23.04], [-5.61, 2.06, 24.31], [-1.45, 5.34, 24.31], [-4.17, 5.34, 24.31], [-2.81, 3.97, 24.95], [-2.81, 0.71, 25.25], [-4.25, 2.7, 25.67], [-1.36, 2.7, 25.67], [-5.61, 4.92, 26.3], [-1.4, 0.0, 27.01], [-4.21, 0.0, 27.01], [-5.61, 1.76, 27.72], [-1.38, 3.97, 28.35], [-4.27, 3.96, 28.33], [-2.8, 5.97, 28.78], [-2.82, 2.69, 29.08], [-5.61, 4.62, 29.7], [-4.18, 1.33, 29.75], [-1.47, 1.33, 29.72], [-5.66, 2.06, 30.99], [-1.37, 5.37, 31.07], [-4.14, 5.33, 30.91], [-2.76, 3.98, 31.58], [-2.97, 0.74, 31.97], [-4.24, 2.76, 32.28], [-1.41, 2.68, 32.35], [-5.44, 4.72, 32.89], [-4.14, 6.35, 33.49], [-7.14, 0.41, 7.12], [-0.16, 1.92, 7.82], [-6.98, 3.91, 8.39], [-9.8, 3.99, 8.34], [-8.24, 5.96, 8.65], [-8.46, 2.7, 9.11], [-9.84, 1.31, 9.64], [-7.08, 1.35, 9.76], [-11.17, 4.63, 9.68], [-0.0, 2.06, 10.99], [-7.04, 5.35, 10.91], [-9.75, 5.35, 10.95], [-8.4, 4.0, 11.6], [-8.42, 0.71, 11.89], [-9.84, 2.72, 12.32], [-6.96, 2.72, 12.34], [0.0, 4.92, 12.94], [-7.01, 0.0, 13.65], [-9.82, 0.0, 13.65], [0.0, 1.76, 14.37], [-6.97, 3.97, 14.99], [-9.86, 3.97, 14.99], [-8.42, 5.96, 15.41], [-8.42, 2.7, 15.72], [0.0, 4.61, 16.36], [-9.78, 1.34, 16.36], [-7.06, 1.34, 16.36], [0.0, 2.06, 17.63], [-7.06, 5.34, 17.63], [-9.78, 5.34, 17.63], [-8.42, 3.97, 18.27], [-8.42, 0.71, 18.57], [-9.86, 2.7, 18.99], [-6.97, 2.7, 18.99], [0.0, 4.92, 19.62], [-7.01, 0.0, 20.33], [-9.82, 0.0, 20.33], [0.0, 1.76, 21.05], [-6.97, 3.97, 21.67], [-9.86, 3.97, 21.67], [-8.42, 5.96, 22.09], [-8.42, 2.7, 22.4], [0.0, 4.61, 23.04], [-9.78, 1.34, 23.04], [-7.06, 1.34, 23.04], [0.0, 2.06, 24.31], [-7.06, 5.34, 24.31], [-9.78, 5.34, 24.31], [-8.42, 3.97, 24.95], [-8.42, 0.71, 25.25], [-9.86, 2.7, 25.67], [-6.97, 2.7, 25.67], [0.0, 4.92, 26.3], [-7.01, 0.0, 27.01], [-9.82, 0.0, 27.01], [0.0, 1.76, 27.72], [-6.99, 3.97, 28.35], [-9.88, 3.96, 28.34], [-8.41, 5.97, 28.78], [-8.43, 2.69, 29.08], [0.0, 4.62, 29.7], [-9.79, 1.34, 29.75], [-7.08, 1.33, 29.72], [-0.05, 2.06, 30.99], [-6.98, 5.37, 31.07], [-9.75, 5.33, 30.91], [-8.37, 3.98, 31.59], [-8.59, 0.74, 31.97], [-9.85, 2.77, 32.29], [-7.02, 2.68, 32.35], [-11.06, 4.72, 32.89], [-9.77, 6.37, 33.49], [-1.39, 3.48, 46.42], [-1.12, 2.05, 46.42], [-1.38, 3.44, 42.91], [-0.04, 2.96, 42.91], [-1.42, 3.5, 39.56], [-1.16, 2.07, 39.55], [-1.39, 3.44, 36.16], [-0.05, 2.96, 36.16], [-11.01, 1.57, 46.42], [-10.74, 0.14, 46.42], [-11.0, 1.53, 42.91], [-9.66, 1.05, 42.91], [-11.04, 1.58, 39.55], [-10.78, 0.16, 39.56], [-11.0, 1.54, 36.17], [-9.66, 1.05, 36.19], [-0.59, 5.86, 46.42], [-0.32, 4.43, 46.42], [-0.58, 5.82, 42.91], [-10.46, 5.34, 42.91], [-0.62, 5.88, 39.56], [-0.36, 4.45, 39.55], [-0.58, 5.83, 36.18], [-10.46, 5.35, 36.2], [-8.6, 2.05, 46.42], [-8.34, 0.62, 46.42], [-8.59, 2.01, 42.91], [-7.25, 1.53, 42.91], [-8.64, 2.06, 39.56], [-8.37, 0.64, 39.56], [-8.6, 2.01, 36.18], [-7.26, 1.53, 36.17], [-9.4, 6.34, 46.42], [-9.14, 4.91, 46.42], [-9.39, 6.3, 42.91], [-8.05, 5.82, 42.91], [-9.44, 6.36, 39.56], [-9.18, 4.93, 39.56], [-9.4, 6.31, 36.21], [-8.06, 5.83, 36.19], [-10.21, 3.95, 46.42], [-9.94, 2.53, 46.42], [-10.19, 3.91, 42.91], [-8.86, 3.43, 42.91], [-10.24, 3.97, 39.56], [-9.98, 2.54, 39.56], [-10.2, 3.92, 36.18], [-8.86, 3.44, 36.17], [-6.2, 2.52, 46.42], [-5.93, 1.1, 46.42], [-6.19, 2.48, 42.91], [-4.85, 2.0, 42.91], [-6.23, 2.54, 39.55], [-5.97, 1.11, 39.56], [-6.19, 2.49, 36.17], [-4.86, 2.01, 36.18], [-7.0, 0.14, 46.42], [-6.73, 5.39, 46.42], [-6.99, 0.1, 42.91], [-5.65, 6.3, 42.91], [-7.03, 0.15, 39.56], [-6.77, 5.4, 39.56], [-7.0, 0.1, 36.18], [-5.66, 6.31, 36.19], [-7.8, 4.43, 46.42], [-7.54, 3.0, 46.42], [-7.79, 4.39, 42.91], [-6.45, 3.91, 42.91], [-7.84, 4.45, 39.56], [-7.57, 3.02, 39.56], [-7.8, 4.4, 36.18], [-6.46, 3.92, 36.17], [-3.79, 3.0, 46.42], [-3.53, 1.57, 46.42], [-3.78, 2.96, 42.91], [-2.44, 2.48, 42.91], [-3.83, 3.02, 39.56], [-3.56, 1.59, 39.56], [-3.79, 2.97, 36.17], [-2.45, 2.48, 36.16], [-4.6, 0.62, 46.42], [-4.33, 5.87, 46.42], [-4.58, 0.58, 42.91], [-3.25, 0.1, 42.91], [-4.63, 0.63, 39.56], [-4.36, 5.88, 39.56], [-4.59, 0.58, 36.2], [-3.25, 0.1, 36.19], [-5.4, 4.91, 46.42], [-5.13, 3.48, 46.42], [-5.39, 4.87, 42.91], [-4.05, 4.39, 42.91], [-5.43, 4.93, 39.56], [-5.17, 3.5, 39.56], [-5.39, 4.88, 36.19], [-4.05, 4.39, 36.18], [-2.19, 1.09, 46.42], [-1.93, 6.34, 46.42], [-2.18, 1.05, 42.91], [-0.84, 0.57, 42.91], [-2.22, 1.11, 39.56], [-1.96, 6.36, 39.56], [-2.19, 1.06, 36.17], [-0.85, 0.58, 36.16], [-2.99, 5.38, 46.42], [-2.73, 3.96, 46.42], [-2.98, 5.35, 42.91], [-1.64, 4.86, 42.91], [-3.03, 5.4, 39.56], [-2.76, 3.97, 39.55], [-2.99, 5.35, 36.18], [-1.65, 4.87, 36.17]], "largest_force_eV_per_A": 0.115}, "notes_on_the_results": {"warnings": ["La₂Pd₂O₅'s bare levels, and so the dipole, are those of its partly filled plane, and may be far from a real surface's. So may the line-up, where the crystals hardly bond.", "C has few states at its Fermi level, which its faces, strain or doping can therefore move, and it's calculated without spin–orbit coupling. On this k-mesh its slab shows a gap of 0.21 eV, within which that level is unsure, and the standard errors allow half of it."]}, "run_times": ["structure search with the learned potential PET-MAD and D3 (256 atoms): 1,185 s on 16 vCPUs (AMD EPYC).", "r²SCAN+rVV10 potentials and edges of a bulk crystal in our DFT code (18 atoms): 8 s on 16 vCPUs (AMD EPYC).", "HSE06 band edges of a bulk crystal in our DFT code (18 atoms): 20 s on 16 vCPUs (Intel Xeon).", "r²SCAN+rVV10 relaxation of a slab in our DFT code, 3 runs (112 to 256 atoms): 36 to 2,901 s each on 16 vCPUs (Intel Xeon).", "r²SCAN+rVV10 single point of a slab in our DFT code, 2 runs (144 to 256 atoms): 273 to 556 s each on 60 vCPUs (AMD EPYC, Intel Xeon).", "r²SCAN+rVV10 single point of a slab in our DFT code (112 atoms): 141 s on 16 vCPUs (Intel Xeon)."]}